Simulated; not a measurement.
{"formula": "Fr2AgGa3F12", "space_group": "R-3m", "property": "effective masses", "method": {"name": "r²SCAN without spin–orbit coupling or phonons, as the bare bands' conductivity masses, averaged over each edge's carriers at 300 K", "program": "The DFT code and BoltzTraP2 26.3.1"}, "notes": ["A carrier's mass is the harmonic mean over directions.", "The distance to the next band is the least at one k-point, among the states within 0.1 eV of the edge.", "A density-of-states mass gives the effective density of states at 300 K, and can lie under the conductivity mass where a band isn't parabolic.", "Spin–orbit coupling on its heavy atoms can change the masses markedly.", "Spin–orbit coupling splits a degenerate valence top, and can make the holes' density-of-states mass lighter.", "Values are capped at 50 mₑ. A heavier mass is only rough, and the interpolation's noise can make it far too light.", "The remaining notes are on the crystal's structure and ground state.", "Nearly all the compounds of Fr from which the hull is built are copies of like elements' compounds, so a missing competing phase is likelier than usual.", "r²SCAN puts Cu's and Ag's filled d levels too high, so such a compound's gap is typically 1 to 2 eV too narrow, and can close."], "caution": "Some of these results are doubtful; see the notes after them.", "structure": {"cell": {"a": 7.369, "c": 18.659}, "sites": [["Fr", "6c", 0, 0, 0.3829], ["Ag", "3a", 0, 0, 0], ["Ga", "9d", 0.5, 0, 0.5], ["F", "18h", 0.1269, 0.8731, 0.1671], ["F", "18h", 0.1678, 0.8322, 0.735]], "relaxed_in": "r²SCAN", "starting_structure": "a guess, made by putting other elements into another crystal's structure, with its cell estimated from like compounds, by learned potentials and a fit to DFT's volumes"}, "values": {"electron_mass_mₑ": 0.48, "electron_density_of_states_mass_mₑ": 0.47, "effective_density_of_conduction_states_at_300_K_per_cm3": 8.2e+18, "conduction_bottom_at": "Γ", "distance_to_the_next_conduction_band_eV": 2.99, "hole_mass_mₑ": "over 50", "hole_masses_by_direction_mₑ": {"in the ab plane": "over 50", "along c": "over 50"}, "hole_density_of_states_mass_mₑ": 38, "effective_density_of_valence_states_at_300_K_per_cm3": 6e+21, "valence_top_at": "Γ", "distance_to_the_next_valence_band_eV": 0.0}, "ground_state": {"method": "r²SCAN", "program": "dft", "energy_above_hull_meV_per_atom": 0, "magnetic_order": "none"}, "notes_on_the_results": {"notes": ["Holes, whose edge lies at Γ: 100 mₑ in the ab plane and 190 along c, with a harmonic mean of 120. Their density-of-states mass, with all bands and valleys, is 38.3 mₑ. Two bands meet at the edge, to within 5 meV."], "on_the_method": {"known_error": "We have no test on bands as narrow as its holes', whose masses depend strongly on the functional, and whose real carriers often hop as small polarons, while in our tests the electrons' masses of 12 semiconductors were 8% off HSE06's."}}, "run_times": {"this_property": ["r²SCAN single point with band energies (18 atoms, 3×3×3 k-mesh, bands at 32 k-points): 32 s on 4 vCPUs (Intel Xeon).", "r²SCAN single point with band energies, 4 runs (18 atoms, 3×3×3 k-mesh): from 16 s (bands at 46 k-points) to 62 s (bands at 320 k-points) on 16 vCPUs (Intel Xeon), summing to 2.5 min.", "BoltzTraP2, band interpolation and Boltzmann transport (18 atoms, 3 bands, 118 irreducible k-points): 4 s on 4 vCPUs (AMD EPYC).", "Together these used 43 vCPU-minutes."]}}